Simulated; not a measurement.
{"series": "Pairs of a vacancy of Ga with a defect on a site of Ga in wurtzite GaN, at the charge +1", "what_changes": "the partner", "about": "These values are gathered from the members' own records, and the series may have further members that aren't given here. A pair of members is compared in the methods that have both. The methods disagree on it if two put it in opposite orders, each by more than any stated margin, and it's otherwise too close to tell if one is within that margin. Signs are counted likewise. A percentage is null where the mean size is within the margin. Agreement between methods doesn't show that they're right.", "quantities": [{"quantity": "the relaxation volume with the Fermi level tied to the conduction band's edge, in Å³", "methods_and_checks": ["Plane-wave PAW DFT, from supercells' stresses, with each method on its own lattice. Against measurements, and as a share of their mean size, HSE06 missed the volumes of 12 dopants in Si, Ge, GaAs and diamond by 20% on average, the pressure shifts of 16 levels in Si, Ge, GaAs and InP by 19%, and the traceless dipoles of 6 defects in Si and diamond by 26%, with every clear sign right. Most of those levels' shifts are largely the band's own. No other host was checked, and so no oxide or nitride."], "members": [{"member": "Fe on a site of Ga", "HSE06": 13.0, "DD-r²SCAN": 12.8, "r²SCAN": 9.9}, {"member": "Mn on a site of Ga", "HSE06": 7.6, "DD-r²SCAN": 7.4, "r²SCAN": 6.7}], "agreement": {"margin": 0.7, "all methods": {"on_each_member's_sign": {"agree": 2, "disagree": 0}, "on_each_pair's_order": {"agree": 1, "disagree": 0}}, "DD-r²SCAN against HSE06": {"on_each_member's_sign": {"agree": 2, "disagree": 0}, "on_each_pair's_order": {"agree": 1, "disagree": 0}, "mean_difference": -0.2, "mean_absolute_difference_as_percent_of_the_mean_size": 1.9, "mean_absolute_difference_in_changes_between_members_as_percent_of_their_mean_size": 0.0}, "r²SCAN against HSE06": {"on_each_member's_sign": {"agree": 2, "disagree": 0}, "on_each_pair's_order": {"agree": 1, "disagree": 0}, "mean_difference": -2.0, "mean_absolute_difference_as_percent_of_the_mean_size": 19.4, "mean_absolute_difference_in_changes_between_members_as_percent_of_their_mean_size": 40.7}}}]}